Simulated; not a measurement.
{"series": "Selective deposition: each precursor on a layer of BuSH [butanethiol] on hydroxylated hexagonal La₂O₃(0001), with 10.0 OH per nm²", "what_changes": "the precursor", "about": "These values are gathered from the members' own records, and the series may have further members that aren't given here. A pair of members is compared in the methods that have both. The methods disagree on it if two put it in opposite orders, each by more than any stated margin, and it's otherwise too close to tell if one is within that margin. Signs are counted likewise. A percentage is null where the mean size is within the margin. Agreement between methods doesn't show that they're right.", "quantities": [{"quantity": "the whole precursor's adsorption energy on the full layer, in eV", "methods_and_checks": ["Plane-wave PAW DFT on slabs in the DFT code. Learned potentials proposed the structures, r²SCAN+rVV10 converged them, and any other method is a single point on those. Energies have no zero-point terms. Each member has the fastest of its searched reactions, by transition-state theory at 250 °C and 10 Pa, so the sort can change along the series. A product can fall back until its by-product leaves, or until a further step uses it up, which is assumed to take a second. An H atom that splits off an arriving molecule on a metal is assumed not to return. The layer is one packing in a small periodic cell, on an ideal slab, and a missing molecule repeats in every cell. A real layer has a range of gaps, and boundaries and dirt, and can spread aside to make room. A co-reactant can also change it, as by hydrolysing a silane's remaining ligands. So these numbers don't say whether a real film grows. No barrier in a layer has been checked against a measurement. Forty cases on layers were searched again, from another seed and with twice the effort. In r²SCAN+rVV10, 76 bound states moved by 0.06 eV on average (5% of the binding), and three were lower by 0.2 to 0.9 eV. 126 reactions' tops moved by 0.15 eV (13% of their mean distance from the gas's level): 12 were lower by 0.2 to 1.3 eV, and 14 higher by 0.2 to 1.0. So the fastest rate at 250 °C moved over a hundredfold on 17 of 75 faces. Both searches share their potentials and their rules for sites, and can miss the same path. These are calculated steps on ideal slabs, and no forecast of whether or where a film grows, even where the methods agree. A rule that we built on such steps called 22 of 50 published cases of selective deposition rightly (44%), where always saying “no selectivity” gets 25."], "members": [{"member": "HfCl₄ [hafnium tetrachloride]", "r²SCAN+rVV10": -0.35, "rev-vdW-DF2": -0.31, "optB88-vdW": -0.48, "HSE06-D3(BJ)": -0.42, "ωB97M-V": -0.39}, {"member": "MoCl₅ [molybdenum pentachloride]", "r²SCAN+rVV10": -0.53, "rev-vdW-DF2": -0.47, "optB88-vdW": -0.66, "HSE06-D3(BJ)": -0.46}, {"member": "MoO₂Cl₂ [dichlorodioxomolybdenum]", "r²SCAN+rVV10": -0.32, "rev-vdW-DF2": -0.24, "optB88-vdW": -0.38, "HSE06-D3(BJ)": -0.35}]}, {"quantity": "the energy of the fastest reaction's top on the full layer, from the reactants, in eV"}, {"quantity": "the whole precursor's adsorption energy on the layer with one molecule missing, in eV", "methods_and_checks": ["Plane-wave PAW DFT on slabs in the DFT code. Learned potentials proposed the structures, r²SCAN+rVV10 converged them, and any other method is a single point on those. Energies have no zero-point terms. Each member has the fastest of its searched reactions, by transition-state theory at 250 °C and 10 Pa, so the sort can change along the series. A product can fall back until its by-product leaves, or until a further step uses it up, which is assumed to take a second. An H atom that splits off an arriving molecule on a metal is assumed not to return. The layer is one packing in a small periodic cell, on an ideal slab, and a missing molecule repeats in every cell. A real layer has a range of gaps, and boundaries and dirt, and can spread aside to make room. A co-reactant can also change it, as by hydrolysing a silane's remaining ligands. So these numbers don't say whether a real film grows. No barrier in a layer has been checked against a measurement. Forty cases on layers were searched again, from another seed and with twice the effort. In r²SCAN+rVV10, 76 bound states moved by 0.06 eV on average (5% of the binding), and three were lower by 0.2 to 0.9 eV. 126 reactions' tops moved by 0.15 eV (13% of their mean distance from the gas's level): 12 were lower by 0.2 to 1.3 eV, and 14 higher by 0.2 to 1.0. So the fastest rate at 250 °C moved over a hundredfold on 17 of 75 faces. Both searches share their potentials and their rules for sites, and can miss the same path. These are calculated steps on ideal slabs, and no forecast of whether or where a film grows, even where the methods agree. A rule that we built on such steps called 22 of 50 published cases of selective deposition rightly (44%), where always saying “no selectivity” gets 25."], "members": [{"member": "HfCl₄ [hafnium tetrachloride]", "r²SCAN+rVV10": -0.56, "rev-vdW-DF2": -0.49, "optB88-vdW": -0.75, "HSE06-D3(BJ)": -0.66, "ωB97M-V": -0.65}, {"member": "MoCl₅ [molybdenum pentachloride]", "r²SCAN+rVV10": -0.84, "rev-vdW-DF2": -0.75, "optB88-vdW": -1.04, "HSE06-D3(BJ)": -0.77}, {"member": "MoO₂Cl₂ [dichlorodioxomolybdenum]", "r²SCAN+rVV10": -0.52, "rev-vdW-DF2": -0.49, "optB88-vdW": -0.71, "HSE06-D3(BJ)": -0.65}]}, {"quantity": "the energy of the fastest reaction's top on the layer with one molecule missing, from the reactants, in eV"}]}